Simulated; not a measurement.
{"reaction": "Rh(hfac)(CO) + H2O → RhH(hfac)(OH)(CO)", "what": "Oxidative addition in the gas: the metal inserts into the O–H bond of H2O.", "abbreviations": {"hfac": "hexafluoroacetylacetonate, C5HO2F6"}, "about": "One reaction of two uncharged molecules in the gas. The first is a precursor for atomic layer or chemical vapour deposition, a fragment of one or the product of its earlier exchanges, and the other a co-reactant, etchant, by-product or radical that it may meet. Such reactions run where doses overlap, and are only analogues of those on a surface. The reaction was listed by rule, so the same pair may react faster in another way, and its molecules may never have been made. Each is taken as a monomer, though some, such as BH3 and many of Al's, dimerise. Formulas show which atoms are joined, and no multiple bonds.", "method": {"program": "PySCF 2.15.1, in Gaussian basis sets with density fitting. Elements beyond Kr have scalar-relativistic core potentials, and lighter ones no relativity.", "search": "The learned potential OrbMol-v2 searched each molecule's shapes, conformers and spins. It sought the path from random guesses with the bonds half made, and by drawing the free molecules together, and followed each saddle down on both sides. Isomers of one complex are taken to interconvert freely.", "structures": "The lowest few forms of each molecule and the lowest path's saddles were relaxed in ωB97X-D3(BJ), in def2-TZVP with def2-SVP on C and H. So were that path's intermediates, and the reactants' complex and the deepest one where the potential binds them by over 34 kJ/mol, in one whole spin. That functional also gave the harmonic vibrations (by finite differences), the dipoles, the Mayer bond orders and the Hirshfeld charges, whose free atoms are spherical, spin-restricted Hartree–Fock ones.", "energies": "Single points on those structures in def2-TZVPD, with no counterpoise correction. ωB97M-V is the main method, and each molecule has the spin that is lowest in it. Open shells are unrestricted, and so is a singlet saddle, pair's complex or molecule with a partly filled d shell, where ωB97X-D3(BJ) finds that lower. Those states were tested for stability only in that functional, from which the others start. The d⁰ molecules of Cr, Ru and Os were tested too, unless a doubt says otherwise, but are taken as open shells only where all four functionals prefer that by 8 kJ/mol or more, since exact exchange favours it. Other singlet molecules are restricted and untested. r²SCAN has no exact exchange, and usually puts barriers too low. Spin–orbit coupling is left out, but for the levels of free O, OH and halogen atoms, which are from separate first-order PBE0 runs in our DFT code.", "thermal_terms": "Ideal gases at 1 bar, of rigid rotors with unscaled harmonic vibrations, each in one conformer. The entropy of modes under about 100 cm⁻¹ is damped by Grimme's formula. All the methods share these terms.", "rates": "Transition-state theory from the free reactants over each saddle, with Eckart's tunnelling. That is in series with their meeting, as hard spheres 5 Å across, and with the products' parting, by detailed balance with such a meeting (or for a single product, with its falling apart at kT/h). They're forward rates, in the limit of high pressure, with any complex in a steady state. An error of 10 kJ/mol changes one eightfold at 300 °C. The shared entropies' error can be tenfold too, and isn't in the spread."}, "known_errors": ["Against measurements on small molecules, ωB97M-V missed three of our five marks. Its reaction enthalpies are off by 7 kJ/mol on average (8%) in 27 cases with no transition metal, which passed, and by 20 (24%) in 14 with one, which missed. Its 16 rates of abstraction are off threefold on average, which passed. Its 12 other rates are off twentyfold, and their changes between like cases by 106%, which missed. The worst are its only two of transition metals: Ti(NMe2)4 with NH3 is ten million times too slow, for no known reason, and Fe(CO)4 with H2, which changes spin, 20,000 times too fast. Its 20 activation energies are off by 7 kJ/mol (42%), which missed. In that order CCSD(T), which lacks that Ti case, is off by 6%, 16%, elevenfold, eightfold and 21%. Four more cases have no calculated rate. Nearly all the rates are of silanes and germanes, and none is of Mo, W, Ru, Rh or Ir, nor of an exchange between centres, a silylation, an addition to an oxo or a transfer of O.", "In 47 random cases with a rate, most of them small, a separate search from other random starts gave one over ten times higher in 1 (2%), by 300,000 times, and over ten times lower in 2.", "DFT refines only the potential's lowest saddle for a stage, unless that fails. "], "molecules": {"Rh(hfac)(CO)": {"spin": "singlet", "other_spins_over_it_kJ_mol": {"triplet": {"ωB97M-V": 22.5, "PW6B95-D3(BJ)": 30.1, "PBE0-D3(BJ)": 24.9, "r²SCAN-D4": 31.2}}, "charges_e": ["Rh +0.31"], "dipole_D": 1.5, "symmetry_number": 1}, "H2O": {"spin": "singlet", "reacting_bonds": ["O–H 0.96 Å, order 1.00"], "dipole_D": 2.05, "symmetry_number": 2}, "RhH(hfac)(OH)(CO)": {"spin": "singlet", "reacting_bonds": ["Rh–O 1.92 Å, order 1.00", "Rh–H 1.50 Å, order 0.97"], "charges_e": ["Rh +0.47"], "dipole_D": 1.36, "symmetry_number": 1}}, "the_parted_bond_in_the_product": "O–H 2.61 Å, order 0.02", "reaction_enthalpy_at_298_K_kJ_mol": {"ωB97M-V": -21.4, "PW6B95-D3(BJ)": -15.2, "PBE0-D3(BJ)": -23.2, "r²SCAN-D4": -58.2, "range": "43.0 kJ/mol, 146% of their mean size", "signs": "agree"}, "of_which_zero_point_kJ_mol": 4.9, "reaction_entropy_at_298_K_J_mol_K": -153.5, "ωB97M-V_reaction_free_energy_at_1_bar_kJ_mol": {"100 °C": 36.0, "200 °C": 51.5, "300 °C": 66.8, "400 °C": 81.9}, "paths": [{"whole_spin": "singlet", "tries": 240, "path": "The lowest found. A lower one may exist.", "stages": [{"saddle_between": "the reactants' complex and the product, by descents on the potential, whose saddle is like this one", "imaginary_mode_cm-1": "1018i", "enthalpy_over_the_free_reactants_at_298_K_kJ_mol": {"ωB97M-V": 18.1, "PW6B95-D3(BJ)": 19.4, "PBE0-D3(BJ)": 10.5, "r²SCAN-D4": -22.8, "range": "42.2 kJ/mol, 238% of their mean size", "signs": "differ"}, "of_which_zero_point_kJ_mol": 0.3, "entropy_at_298_K_J_mol_K": -154.1, "parting": ["O–H 1.56 Å, order 0.27"], "forming": ["Rh–O 1.99 Å, order 0.76", "Rh–H 1.53 Å, order 0.75"], "charge_on_the_first_reactants_atoms_e": 0.14, "structure_Å": "Rh 0.00 0.00 0.00; C 1.42 0.69 -1.01; O 2.27 1.11 -1.62; O -0.40 -1.43 -1.40; C -1.36 -2.24 -1.33; C -2.33 -2.38 -0.33; H -3.10 -3.13 -0.45; C -2.32 -1.60 0.84; O -1.51 -0.69 1.17; C -3.40 -1.85 1.91; F -4.07 -0.72 2.17; F -2.83 -2.27 3.05; F -4.29 -2.78 1.53; C -1.42 -3.19 -2.55; F -2.47 -4.02 -2.51; F -0.30 -3.93 -2.60; F -1.50 -2.48 -3.69; O 0.31 1.41 1.37; H -0.52 1.44 0.06; H -0.35 1.23 2.06"}], "lowest_complexes_found": [{"what": "the reactants' complex", "enthalpy_over_the_free_reactants_at_298_K_kJ_mol": {"ωB97M-V": -109.6, "PW6B95-D3(BJ)": -106.8, "PBE0-D3(BJ)": -109.7, "r²SCAN-D4": -121.2, "range": "14.4 kJ/mol, 13% of their mean size", "signs": "agree"}, "entropy_at_298_K_J_mol_K": -142.0, "parting": ["O–H 0.97 Å, order 0.95"], "forming": ["Rh–O 2.13 Å, order 0.41", "Rh–H 2.52 Å, order 0.00"], "charge_on_the_first_reactants_atoms_e": -0.21}]}], "rates": {"°C": [100, 200, 300, 400], "log10_rate_constant_cm3_per_molecule_and_s": {"ωB97M-V": [-16.7, -16.1, -15.7, -15.3], "PW6B95-D3(BJ)": [-16.9, -16.2, -15.8, -15.4], "PBE0-D3(BJ)": [-15.7, -15.3, -15.0, -14.7], "r²SCAN-D4": [-11.3, -11.8, -12.1, -12.3], "range": [5.6, 4.4, 3.7, 3.1]}, "ωB97M-V_log10_chance_per_collision": [-7.4, -6.9, -6.5, -6.2], "ωB97M-V_limited_at_300_°C_by": "a saddle", "ωB97M-V_tunnelling_factor_at_the_highest_saddle": [2.0, 1.5, 1.4, 1.3]}, "doubts": ["A single product has to lose its energy in collisions, so at a reactor's low pressure the rate can be far lower, or the product may fall apart in another way.", "Some of these results are doubtful; see the notes after them."], "notes_on_the_results": {"doubts": ["In ωB97X-D3(BJ) RhH(hfac)(OH)(CO) has a singlet form at least 93 kJ/mol lower, in which a new H–O bond has formed and a ligand has left the Rh, so it may not last."]}, "run_times": ["search over shapes, conformers and spins, with the learned potential OrbMol-v2, 3 runs (3 to 20 atoms): 13 to 102 s each on 4 vCPUs (Intel Xeon).", "ωB97X-D3(BJ) relaxations and vibrations, and single points in four functionals, in PySCF (17 atoms): 8,843 s on 16 vCPUs (AMD EPYC).", "ωB97X-D3(BJ) relaxations and vibrations, and single points in four functionals, in PySCF (3 atoms): 18 s on 4 vCPUs (AMD EPYC).", "ωB97X-D3(BJ) relaxations and vibrations, and single points in four functionals, in PySCF (20 atoms): 4,513 s on 32 vCPUs (Intel Xeon).", "search for a reaction's path, with the learned potential OrbMol-v2, 3 runs (20 atoms): 326 to 613 s each on 16 vCPUs (AMD EPYC, Intel Xeon).", "ωB97X-D3(BJ) saddle search and vibrations, and single points in four functionals, in PySCF (20 atoms): 2,160 s on 32 vCPUs (AMD EPYC).", "ωB97X-D3(BJ) relaxation of a complex, its vibrations, and single points in four functionals, in PySCF (20 atoms): 2,545 s on 32 vCPUs (AMD EPYC)."]}